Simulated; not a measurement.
{"series": "Adsorption of SiH3Cl on Ru(0001)", "what_changes": "how the surface is ended", "about": "These values are gathered from the members' own records, and the series may have further members that aren't given here. A pair of members is compared in the methods that have both. The methods disagree on it if two put it in opposite orders, each by more than any stated margin, and it's otherwise too close to tell if one is within that margin. Signs are counted likewise. A percentage is null where the mean size is within the margin. Agreement between methods doesn't show that they're right.", "quantities": [{"quantity": "adsorption energy, in eV", "methods_and_checks": ["Plane-wave PAW DFT, with one adsorbate in a periodic slab's cell. A learned potential proposed the poses, r²SCAN+rVV10 relaxed the best, and the other functionals took its lowest structure, which they relaxed again on metals and left as it was elsewhere, so another form may be lower in them. Each value is for the lowest structure found in which the adsorbate stays whole, counted from the clean slab and the free adsorbate, and is negative for binding. A member that reacted in every start, or in effect in its lowest structure, is missing. Reactions weren't searched for and no barrier was calculated, so a member with no remark on a lower product may be only metastable too. Members can also differ in their cell, as each one's coverage shows, and unlike surfaces in their slab's thickness and in how fully they're ended."], "members": [{"member": "Ru(0001), with a full layer of H in fcc hollows", "note": "1.0 per nm²; no bond to the surface; its class is unchecked against measurements", "r²SCAN+rVV10": -0.31, "rev-vdW-DF2": -0.27, "vdW-DF2": -0.27}, {"member": "Ru(0001), with a quarter layer of O in hcp hollows (2×2)", "note": "1.0 per nm²; Cl bonded to the surface's Ru at 2.57 Å; the search also met a lower product of a reaction, at -2.78 eV in r²SCAN+rVV10; its class is unchecked against measurements", "r²SCAN+rVV10": -0.82, "rev-vdW-DF2": -0.68, "vdW-DF2": -0.49, "RPBE": -0.03}], "agreement": {"margin": 0.05, "all methods": {"on_each_member's_sign": {"agree": 1, "disagree": 0, "too_close_to_tell": 1}, "on_each_pair's_order": {"agree": 1, "disagree": 0}}, "rev-vdW-DF2 against r²SCAN+rVV10": {"on_each_member's_sign": {"agree": 2, "disagree": 0}, "on_each_pair's_order": {"agree": 1, "disagree": 0}, "mean_difference": 0.09, "mean_absolute_difference_as_percent_of_the_mean_size": 15.9, "mean_absolute_difference_in_changes_between_members_as_percent_of_their_mean_size": 19.6}, "vdW-DF2 against r²SCAN+rVV10": {"on_each_member's_sign": {"agree": 2, "disagree": 0}, "on_each_pair's_order": {"agree": 1, "disagree": 0}, "mean_difference": 0.185, "mean_absolute_difference_as_percent_of_the_mean_size": 32.7, "mean_absolute_difference_in_changes_between_members_as_percent_of_their_mean_size": 56.9}}}]}